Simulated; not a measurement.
{"material": "amorphous Al₅₉Mg₂₂Si₁₉ oxide", "family": "silicate, aluminate and oxynitride glasses", "design": {"Al": 59, "Mg": 22, "Sr": 0, "La": 0, "Y": 0, "Sc": 0, "Ta": 0, "Ti": 0, "nitrogen": 0}, "nominal_atomic_percent": {"Al": 23.74, "Mg": 8.85, "Si": 7.65, "O": 59.76}, "method": "One small cell of this glass, which a learned potential quenched from the melt. r²SCAN in the DFT code relaxed the atoms without spin, in a cell whose volume the potential had set, and HSE06 was run on the result. A gap lies between a cell's highest filled and lowest empty levels at Γ, so tail and defect states count. The formation energy is from the elements' crystals and O₂ and N₂ molecules, with no correction. The quench is many orders of magnitude faster than any real melt's, and the glass has no hydrogen or pores, so a deposited film may be denser or lighter. This composition may crystallise or unmix when it is really melted.", "check_against_measurements": "None of these values has been checked against measurements.", "atoms_in_the_cell": {"Al": 20, "Mg": 7, "O": 49, "Si": 6}, "shows_crystalline_order": false, "formation_energy_ev_per_atom": -3.042, "r2scan_gap_ev": 4.034, "hse06_gap_ev": 5.135, "relaxation": {"converged": true, "steps": 12, "energy_change_ev": -0.079, "largest_force_left_ev_per_angstrom": 0.041}, "structure_from_the_learned_potential": {"cubic_cell_side_angstrom": 9.988, "positions_angstrom": {"Al": [[6.486, 9.583, 5.018], [5.095, 2.383, 1.81], [3.783, 5.527, 7.163], [5.232, 3.541, 8.925], [7.469, 0.411, 2.093], [9.82, 9.745, 0.159], [4.34, 8.783, 6.98], [3.088, 9.834, 0.73], [9.029, 6.725, 6.512], [0.253, 0.872, 3.208], [8.239, 2.978, 3.14], [1.064, 8.859, 5.639], [4.54, 7.104, 9.576], [4.462, 1.613, 6.468], [4.874, 6.77, 4.689], [9.212, 1.474, 6.156], [2.729, 7.252, 2.311], [3.116, 4.647, 0.416], [5.536, 0.169, 9.575], [1.912, 3.251, 5.868]], "Mg": [[7.786, 6.116, 9.002], [0.576, 4.29, 7.876], [2.016, 0.567, 7.626], [6.542, 4.151, 6.271], [2.968, 0.258, 4.122], [6.594, 7.775, 1.743], [1.623, 5.92, 4.571]], "O": [[4.042, 0.463, 7.782], [0.482, 2.726, 6.683], [2.955, 9.002, 2.279], [9.324, 5.54, 0.545], [9.627, 8.074, 0.675], [6.197, 6.766, 0.063], [5.017, 3.092, 7.166], [3.349, 6.44, 0.818], [1.828, 3.93, 4.282], [9.069, 1.799, 4.266], [9.023, 3.101, 9.412], [2.78, 8.998, 6.036], [1.786, 1.677, 2.907], [7.842, 6.51, 5.265], [7.847, 9.94, 6.193], [4.997, 5.463, 5.872], [1.341, 4.122, 9.724], [7.084, 9.317, 3.403], [6.846, 4.307, 8.526], [6.02, 6.524, 3.359], [6.411, 1.977, 9.227], [6.701, 9.561, 0.813], [4.233, 8.825, 9.822], [4.392, 1.083, 0.807], [2.395, 4.186, 1.912], [6.201, 9.322, 8.087], [2.842, 1.805, 5.814], [0.533, 7.184, 5.704], [8.364, 6.681, 2.587], [0.357, 0.123, 6.654], [4.039, 7.201, 7.806], [8.701, 0.174, 8.823], [3.295, 6.749, 3.916], [1.567, 0.133, 9.767], [4.726, 3.664, 0.66], [9.253, 0.528, 1.752], [7.908, 2.511, 6.967], [8.304, 7.775, 7.734], [7.549, 4.352, 3.97], [5.377, 8.252, 5.558], [5.265, 0.829, 5.16], [3.96, 4.87, 8.784], [6.857, 2.1, 2.328], [4.099, 2.641, 3.231], [9.515, 3.406, 2.002], [0.943, 9.53, 4.051], [1.032, 6.64, 2.494], [2.221, 4.837, 6.659], [9.068, 5.374, 7.561]], "Si": [[9.891, 3.968, 0.549], [7.497, 5.979, 3.806], [7.664, 2.83, 8.544], [7.801, 9.316, 7.755], [2.552, 3.114, 3.051], [9.687, 6.786, 1.6]]}}, "structure_relaxed_by_dft": {"cubic_cell_side_angstrom": 9.988, "positions_angstrom": {"Al": [[6.468, 9.598, 5.017], [5.071, 2.364, 1.798], [3.819, 5.472, 7.166], [5.228, 3.545, 8.936], [7.438, 0.398, 2.08], [9.797, 9.736, 0.166], [4.397, 8.762, 7.089], [3.083, 9.818, 0.707], [9.05, 6.726, 6.506], [0.245, 0.843, 3.216], [8.222, 2.958, 3.127], [1.117, 8.873, 5.665], [4.584, 7.112, 9.592], [4.463, 1.626, 6.467], [4.881, 6.788, 4.702], [9.227, 1.481, 6.175], [2.74, 7.26, 2.317], [3.144, 4.673, 0.431], [5.497, 0.197, 9.516], [1.925, 3.222, 5.857]], "Mg": [[7.801, 6.132, 8.99], [0.617, 4.299, 7.867], [2.049, 0.417, 7.677], [6.528, 4.162, 6.278], [3.029, 0.46, 4.001], [6.608, 7.791, 1.75], [1.657, 5.906, 4.624]], "O": [[4.112, 0.527, 7.837], [0.472, 2.766, 6.656], [3.008, 9.008, 2.263], [9.316, 5.547, 0.53], [9.57, 8.068, 0.682], [6.233, 6.773, 0.086], [4.987, 3.127, 7.16], [3.383, 6.459, 0.819], [1.8, 3.908, 4.271], [9.062, 1.784, 4.257], [8.992, 3.105, 9.413], [2.746, 8.944, 6.332], [1.702, 1.719, 2.788], [7.839, 6.436, 5.285], [7.829, 9.95, 6.197], [5.008, 5.454, 5.849], [1.327, 4.097, 9.737], [7.065, 9.311, 3.401], [6.829, 4.332, 8.496], [6.027, 6.545, 3.367], [6.393, 1.998, 9.199], [6.644, 9.577, 0.803], [4.216, 8.826, 9.77], [4.36, 1.09, 0.775], [2.438, 4.257, 1.935], [6.188, 9.274, 8.073], [2.849, 1.774, 5.781], [0.525, 7.205, 5.662], [8.378, 6.664, 2.612], [0.367, 0.142, 6.651], [4.155, 7.119, 7.83], [8.676, 0.143, 8.828], [3.294, 6.766, 3.934], [1.543, 0.09, 9.768], [4.759, 3.684, 0.687], [9.229, 0.509, 1.763], [7.9, 2.529, 6.965], [8.286, 7.767, 7.708], [7.512, 4.334, 3.934], [5.357, 8.273, 5.569], [5.285, 0.87, 5.151], [3.912, 4.801, 8.786], [6.834, 2.081, 2.327], [4.008, 2.52, 3.197], [9.488, 3.421, 1.992], [1.081, 9.603, 4.093], [1.039, 6.663, 2.478], [2.243, 4.833, 6.624], [9.127, 5.403, 7.586]], "Si": [[9.869, 3.975, 0.534], [7.487, 5.964, 3.81], [7.642, 2.859, 8.533], [7.787, 9.302, 7.741], [2.493, 3.124, 3.009], [9.679, 6.777, 1.602]]}}, "run_times": ["a learned potential's quench at 7 K/ps in LAMMPS, 4 melts to a run, 4 runs (398 to 402 atoms): 2,803 to 4,567 s each on 4 vCPUs (AMD EPYC, Intel Xeon).", "a learned potential's quench of 6 small cells in LAMMPS (77 atoms): 204 s on 4 vCPUs (AMD EPYC).", "r²SCAN relaxation, 6 runs (77 to 82 atoms): 13 to 45 s each on 16 vCPUs (AMD EPYC, Intel Xeon).", "r²SCAN single point, 6 runs (77 to 82 atoms): 5 to 14 s each on 16 vCPUs (AMD EPYC, Intel Xeon).", "HSE06 single point, 6 runs (77 to 82 atoms): 15 to 45 s each on 16 vCPUs (AMD EPYC, Intel Xeon)."]}